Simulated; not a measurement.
{"formula": "TlTiVO6", "space_group": "P4_2nm", "property": "band gap", "method": {"name": "HSE06, without phonons or spin–orbit coupling, but for the values that name the coupling", "program": "dft", "known_error": "In our tests on 150 semiconductors to which it gave 1 to 4 eV, HSE06 missed the measured gap by 0.3 eV on average, and was up to about 1 eV too narrow in ionic ones."}, "notes": ["The change that spin–orbit coupling makes to the gap is from HSE06 made self-consistent with it."], "values": {"band_gap_eV": 1.92, "gap_type": "direct", "valence_top_at": "Γ", "conduction_bottom_at": "Γ", "least_direct_gap_eV": 1.92, "band_gap_with_spin_orbit_eV": 1.93, "least_direct_gap_with_spin_orbit_eV": 1.93}, "structure": {"cell": {"a": 4.692, "c": 9.23}, "sites": [["Tl", "2a", 0, 0, 0], ["Ti", "2a", 0, 0, 0.3307], ["V", "2a", 0, 0, 0.6695], ["O", "4c", 0.2207, 0.2207, 0.1859], ["O", "4c", 0.175, 0.175, 0.5009], ["O", "4c", 0.2089, 0.2089, 0.801]], "relaxed_in": "r²SCAN", "starting_structure": "a guess, made by putting other elements into a known structure and scaling its cell"}, "ground_state": {"method": "r²SCAN", "program": "dft", "energy_above_hull_meV_per_atom": 132, "band_gap_eV": 0.9, "band_gap_with_spin_orbit_eV": 0.91, "magnetic_order": "none"}, "run_times": {"this_property": ["HSE06 single point with band energies (18 atoms, 64 k-points, bands at 1 k-point): 25 s on 16 vCPUs (Intel Xeon).", "HSE06 single point (18 atoms, 18 k-points): 7 s on 16 vCPUs (Intel Xeon).", "HSE06+SOC single point (18 atoms, 18 k-points): 62 s on 16 vCPUs (Intel Xeon).", "Together these used 25 vCPU-minutes."]}}